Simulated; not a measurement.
{"formula": "Fe3Ta2S8", "space_group": "Pbam", "property": "Bader charges", "method": {"name": "r²SCAN, with Bader's analysis of the density", "program": "our DFT code", "known_error": "In our tests on over 100 crystals, our DFT code's and VASP's mean charges of an element differed by 0.01 e in the median, and by about 0.3 e at most, in perchlorates, where our DFT code's match a calculation with all the electrons."}, "notes": ["Sites are numbered by element in the order of the structure's list, and are given only where an element's atoms differ by 0.05 e or more.", "A Bader charge is not an oxidation state: in a salt it's usually smaller, and in an alloy it also counts how the atoms share the space.", "Our own script averages the atoms' charges, and gives any maximum of the density on a bond between two like atoms of a non-metal or metalloid to those atoms.", "Electrons between the atoms, as in an electride, count as an atom's unless the density has a maximum there.", "The values leave out spin–orbit coupling.", "The remaining notes are on the crystal's structure and ground state.", "Without a U, r²SCAN can turn an insulating sulfide or selenide with moments into a metal, as r²SCAN did GaV₄S₈ in our tests, though most such metals had no gap in HSE06 either.", "r²SCAN can give a metal moments that are too large, or that the real one lacks, and can choose the wrong order."], "structure": {"cell": {"a": 10.515, "b": 14.547, "c": 3.281}, "sites": [["Fe", "2a", 0, 0, 0], ["Fe", "4g", 0.1422, 0.2718, 0], ["Ta", "4h", 0.1927, 0.8756, 0.5], ["S", "4g", 0.0192, 0.846, 0], ["S", "4g", 0.2137, 1.001, 0], ["S", "4h", 0.0744, 0.3684, 0.5], ["S", "4h", 0.2328, 0.711, 0.5]], "relaxed_in": "r²SCAN", "starting_structure": "a guess, made by putting other elements into another crystal's structure, and relaxing or resizing it with learned potentials"}, "values": {"mean_charges_e": {"Fe": 0.83, "Ta": 1.91, "S": -0.79}, "charges_of_unlike_sites_e": {"Fe1": 0.78, "Fe2": 0.85, "S1": -0.92, "S2": -0.84, "S3": -0.69, "S4": -0.7}, "mean_basin_volumes_Å3": {"Fe": 11.1, "Ta": 12.0, "S": 24.1}}, "ground_state": {"method": "r²SCAN", "program": "our DFT code", "energy_above_hull_meV_per_atom": 56, "magnetic_order": "ferromagnetic"}, "run_times": {"this_property": ["Our DFT code, r²SCAN single point with Bader charges (26 atoms, 192 k-points, spin-polarised): 1.7 min on 16 vCPUs (AMD EPYC)."]}}